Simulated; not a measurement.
{"formula": "Sc2VC3", "space_group": "Pbam", "property": "orbital make-up of the electronic states", "method": {"name": "r²SCAN, with Löwdin's projections of the states", "program": "our DFT code", "known_error": "In our tests on 61 crystals, our DFT code and VASP agreed within 0.05 eV on a centre and 1 point on a share nine times in ten, but another choice of orbitals often changes a share by 10 to 60% of itself, and typically moves a centre by 0.1 eV, or by 0.3 for an early metal's d and 0.7 for a metal's p."}, "notes": ["Our DFT code projects the states on free atoms' orbitals, made orthogonal by Löwdin's method, and our own script averages over energy, so counts and shares are approximate.", "A shell's centre is the mean energy of the middle 80% of its filled states, over all its element's atoms, and its marks are the means around their 10% and 90% points. Its count includes its share of the bonds, so a formally empty shell has one too.", "Energies are from the Fermi level, and states are counted down to −17 eV. A shell may have gaps between its marks, so its centre is a mean and needn't be a level. Weight in a distant band can pull a mark far out, and the centre too.", "Densities of states are of both spins, and are converged to about 5%, except beside narrow peaks and in dips. Those at the Fermi level are averaged over about 0.1 eV, so beside a steep edge they take in its tail.", "The rest of the states lies in shells that aren't named, such as most elements' outer s, or in no orbital, as between the atoms. Most metals' empty p shells aren't projected on, so their neighbours' counts and shares take in part of that weight.", "The d shell of Sc is wide enough to take in part of the neighbours' states, so its weight in the filled states and at the Fermi level can be too high."], "structure": {"cell": {"a": 5.816, "b": 14.299, "c": 3.29}, "sites": [["Sc", "2a", 0, 0, 0], ["Sc", "2d", 0, 0.5, 0.5], ["Sc", "4g", 0.1261, 0.3144, 0], ["V", "4h", 0.1958, 0.1541, 0.5], ["C", "4g", 0.18, 0.5905, 0], ["C", "4h", 0.1108, 0.7787, 0.5], ["C", "4h", 0.1398, 0.8837, 0.5]], "relaxed_in": "r²SCAN", "starting_structure": "a guess, made by putting other elements into another crystal's structure, and relaxing or resizing it with learned potentials"}, "values": {"filled_shells": {"Sc 3d": {"electrons_per_atom": 1.8, "centre_eV": -2.99, "lower_mark_eV": null, "upper_mark_eV": -0.5}, "V 3d": {"electrons_per_atom": 3.8, "centre_eV": -2.81, "lower_mark_eV": -7.0, "upper_mark_eV": -0.5}, "C 2p": {"electrons_per_atom": 3.3, "centre_eV": -3.78, "lower_mark_eV": -7.2, "upper_mark_eV": -1.6}}, "states_at_the_fermi_level_per_eV_per_atom": 0.4, "mean_states_per_eV_per_atom_in_ranges_from_the_fermi_level": {"−1.5 to 0 eV": 0.32, "−0.3 to 0 eV": 0.28, "0 to 0.3 eV": 0.35, "0 to 1.5 eV": 0.41}, "shares_at_the_fermi_level_percent": {"V 3d": 42, "Sc 3d": 41, "C 2p": 14, "the rest": 4}, "states_at_the_fermi_level_per_eV_per_atom_of_its_element": {"Sc 3d": 0.49, "V 3d": 1.0, "C 2p": 0.11}}, "ground_state": {"method": "r²SCAN", "program": "our DFT code", "energy_above_hull_meV_per_atom": 3, "magnetic_order": "none"}, "notes_on_the_results": {"notes": ["Part of Sc 3d lies far down, among the s bands, which pull its lower mark down to −8.8 eV, so that isn't given as a value.", "Within 1.5 eV of the Fermi level the density of states, per eV and atom and averaged over about 0.1 eV, is highest (0.56) at +1.30 eV. Within 1.5 eV of the Fermi level it is lowest (0.17) at −1.35 eV."]}, "run_times": {"this_property": ["Our DFT code, r²SCAN single point with density of states (24 atoms, 198 k-points, 1,200-point k-mesh for the density of states): 57 s on 16 vCPUs (AMD EPYC)."]}}